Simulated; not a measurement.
{"formula": "Cs2LiCmI6", "space_group": "Fm-3m", "property": "magnetic ground state among collinear orders", "method": {"name": "r²SCAN+rVV10", "program": "dft", "known_error": "On compounds of Ce, Yb and the actinides in our tests, it told rightly whether a magnet has a net moment or is an antiferromagnet in 29 of 41, and gave moments to 30 of 43 that have no magnetic order."}, "notes": ["The moments are spins alone, and a site's is that within a sphere whose radius is about 0.4 of its atom's shortest bond.", "The values with spin–orbit coupling rest on a further run, with no atom moved and the spins started along c. All the others leave it out.", "Nearly all the compounds of Cm from which the hull is built are copies of like elements' compounds, so a missing competing phase is likelier than usual.", "The gap of a halide in r²SCAN+rVV10 is typically 25 to 35% too narrow, by our tests.", "With spin–orbit coupling a gap in r²SCAN+rVV10 is usually too narrow, so it needn't be nearer the real one than the gap without."], "caution": "Some of these results are doubtful; see the notes after them.", "values": {"magnetic_order": "ferromagnetic", "kind_of_order_is_decided_in_this_method": false, "net_moment_μB_per_formula_unit": 7.0, "magnetisation_T": 0.19, "site_moments_μB": {"Cm": 6.8}, "with_spin_orbit": {"sizes_of_spin_moments_μB": {"Cm": 6.64}, "net_spin_moment_μB_per_formula_unit": 6.84}, "without_it_on_the_same_k_points": {"sizes_of_spin_moments_μB": {"Cm": 6.8}, "net_spin_moment_μB_per_formula_unit": 7.0}, "list_of_orders": [{"order": "spins opposed in half of the Cm–Cm pairs at 8.45 Å", "energy_meV_per_magnetic_atom": -0.3}, {"order": "spins opposed in 2/3 of the Cm–Cm pairs at 8.45 Å", "energy_meV_per_magnetic_atom": -0.2}, {"order": "parallel spins", "energy_meV_per_magnetic_atom": 0}]}, "structure": {"cell": {"a": 11.948}, "sites": [["Cs", "8c", 0.25, 0.25, 0.25], ["Li", "4a", 0, 0, 0], ["Cm", "4b", 0.5, 0.5, 0.5], ["I", "24e", 0.2452, 0, 0]], "relaxed_in": "r²SCAN+rVV10", "starting_structure": "a guess, made by putting other elements into another crystal's structure, with its cell estimated from like compounds, by learned potentials and a fit to DFT's volumes"}, "ground_state": {"method": "r²SCAN+rVV10", "program": "dft", "energy_above_hull_meV_per_atom": 3}, "notes_on_the_results": {"notes": ["By their coarse meshes of k-points, the list's energies can be several meV off.", "The magnetic order is undecided, since the lowest states are too close to rank with confidence. One of them has opposed spins and no net moment, and the values are for another. The spins lie 8.4 Å or more apart and hardly couple, so they would be paramagnetic at all but the lowest temperatures.", "No state is clearly lower than this one, of those found from three collinear starts. The list's distances and energies, per Cm, are from rougher runs with fewer k-points, on the structure relaxed from parallel spins. With the full k-points, and relaxed only where that promised a gain, the best other state lies 0.2 meV per Cm lower. That is so slight that parallel spins are shown by convention."]}}